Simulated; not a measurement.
{"capacitor": "A film of polar (Pca2₁) ZrO₂ (111), 6 cation planes thick, at the polar bulk's lattice, between Ru(0001) electrodes, polarised upwards, with one O vacancy in the outermost layer at the bottom face", "model": "It's a periodic stack at 0 K, which starts as one domain with abrupt, coherent interfaces, though the search may move their outermost anions. One slab of the electrode joins the film's top to the next image's bottom, which shorts the capacitor. The cell's area is 45.7 Å², each plane has 4 of the film's cations, and the electrodes are strained onto it. Unless a change is named, the film starts stoichiometric, with each face ending in a whole plane of O, one for each outermost cation. Its polar axis is at about 55° to its normal. Polarisation is counted from the cubic fluorite's, with every O kept between its two planes of cations.", "method": "Plane-wave PAW DFT in VASP 6.6.1 at 520 eV, with 4 irreducible k-points, Gaussian smearing of 0.15 eV and no spin. For each face the learned potential PET-MAD proposed structures, from a basin-hopping search of the registry and the outermost atoms' places, at one orientation of the electrode. Where it found several low ones, they were ranked by three DFT steps each, in a film of 4 cation planes whose middle was held as in the bulk. The whole stack's atoms and its third cell vector were then relaxed in r²SCAN+rVV10, with PET-MAD proposing the steps. Every other method is a single point on that structure. In that relaxed stack PET-MAD tried 8 anions to take. After three DFT steps its best starts had 0.00 eV, 0.00 eV, 1.17 eV (from the unrelaxed site) and 0.00 eV over the one that was relaxed in r²SCAN+rVV10, as a neutral cell. The defect repeats every 46 Å² (2.2×10¹⁴ cm⁻²), with its nearest image 7.2 Å away. A defect can trade electrons with the electrodes, and a charged one is then a sheet of charge, which can cost more than a dilute one would. The O goes to O₂ at 0 K, with no zero-point energy or correction of the molecule's binding. Where atoms took each other's sites, the defect is given where it ended. The emptied site is carried with the cation planes beside it. The bands' shifts are those of the electrostatic potential at the cations. A barrier is the distance from the Fermi level to the film's band edge, extrapolated to its outermost cations along the straight line of the electrostatic potential at its middle's atoms, whose slope is the field. In a polar (001) fluorite that line is fitted with a tail from each face, which falls to 31% a plane, so its field is the one that the middle would have without the faces' distortions. r²SCAN+rVV10's edges are those of a crystal that repeats the film's middle, on a Γ-centred mesh and without spin–orbit coupling. A layer's offset is null where it lacks a fifth or more of the bulk's anions. The outermost layer has the O on both sides of the outermost cations.", "known_errors": "These energies have no measured values to be checked against. Faces of nearly the same energy can have very different barriers, and the search can miss a lower one. Between HfO₂, Hf₀.₅Zr₀.₅O₂ and ZrO₂ on one electrode, beyond the usual shift between those films, 30% of the barriers differed by over 0.25 eV (14% of their mean), and the worst by 2.5 eV, which can reverse the change on switching. So such a difference may come from the face that was found, and not from the film or electrode.", "numerical_checks": "The relaxation took 4 DFT points, and left a largest force of 0.026 eV/Å. A single point with spin ended with no moment over 0.05 µB.", "the_film's_bulk": {"lattice": "stress-free", "atoms_in_its_cell": 12, "that_cell's_r²SCAN+rVV10_edges_A": [5.269, 5.059, 5.081], "angles_deg": [90.0, 90.0, 90.0], "gaps_eV": {"r²SCAN+rVV10": 4.39, "PBEsol": 3.83, "LDA": 3.79, "RPBE": 3.93, "TASK": 5.1, "HSE06": 5.53}, "the_polar_phase's_r²SCAN+rVV10_polarisation_across_the_film_uC_per_cm2": 31.7, "its_PBEsol_optical_permittivity": 5.53}, "the_electrodes": {"crystal": "hcp Ru", "face": "Ru(0001)", "r²SCAN+rVV10_bulk_a_b_c_A": [2.699, 2.699, 4.255], "principal_strains_to_fit_the_film_percent": [3.1, 0.4], "atomic_planes": 6, "atoms_in_its_first_plane": {"Ru": 7}}, "energy_to_make_it_eV": {"r²SCAN+rVV10": 3.78, "PBEsol": 3.44, "LDA": 3.85, "RPBE": 3.08, "the_methods_agree_in_sign": "yes", "PBEsol_on_a_finer_k-mesh": 3.43}, "without_the_defect": {"outcome": "It stays polar, with 112% of the bulk's polarisation across its middle.", "r²SCAN+rVV10_barriers_at_the_bottom_and_top_eV": {"for_electrons": [1.63, 1.86], "for_holes": [2.75, 2.52]}, "r²SCAN+rVV10_upward_field_MV_per_cm": 1.5}, "r²SCAN+rVV10_surroundings": {"the_emptied_site": {"height_above_the_bottom_cation_plane_A": -0.98, "its_nearest_atoms_before_A": "Ru 1.98; Zr 2.05; Zr 2.05; O 2.48; O 2.58; O 2.68; O 2.78; O 2.91", "and_after_A": "Ru 1.75; Zr 2.06; Zr 2.12; O 2.25; O 2.54; O 2.55; O 2.85; O 2.98"}, "electrons_that_the_electrode's_own_atoms_gain_at_the_bottom_and_top_by_Bader": [0.86, 0.02], "cation_planes_from_the_bottom": {"height_A": [0.0, 2.98, 5.94, 8.9, 11.86, 14.8], "cations'_offset_above_their_layer's_anions_A": [0.15, 0.19, 0.19, 0.19, 0.19, 0.24], "that_offset_in_the_bulk_A": [0.17, 0.17, 0.17, 0.17, 0.17, 0.17], "states_at_the_Fermi_level_per_eV_and_cation": [0.11, 0.0059, 0.00031, 0.00035, 0.0059, 0.12], "cations'_mean_Bader_charge_e": [2.5, 2.68, 2.68, 2.68, 2.68, 2.52], "that_offset_without_the_defect_A": [0.17, 0.19, 0.18, 0.19, 0.18, 0.23], "the_defect's_shift_of_the_bands_against_the_Fermi_level_eV": [-0.03, -0.12, -0.08, -0.04, -0.02, 0.0]}}, "r²SCAN+rVV10_structure": {"formula": "O47Zr24Ru42", "cell_A": [[-3.504, 6.256, 0.0], [-7.305, 0.0, 0.0], [1.74, 1.399, 30.718]], "only_these_atoms_are_printed": "those within 4.5 Å of the defect", "the_emptied_site_x_y_z_A": [-7.85, 4.45, -0.98], "atoms_x_y_z_A": "Ru -8.38 6.25 -4.79; Ru -6.35 4.47 -4.77; Ru -8.99 3.58 -4.74; Ru -5.89 2.99 -2.80; Ru -3.81 1.15 -2.78; Ru -6.32 0.38 -2.75; Ru -1.16 2.03 -2.74; Ru -7.89 4.73 -2.71; Ru -3.26 3.87 -2.70; Ru -5.39 5.61 -2.67; O -1.12 1.53 -0.75; O -5.70 1.13 -0.67; O -3.36 4.14 -0.62; O -5.54 5.31 -0.35; Zr -3.51 6.15 -0.09; Zr -3.81 0.04 -0.07; Zr -5.23 3.15 -0.02; Zr -9.00 3.19 0.18; O -3.51 1.96 0.56; O -8.89 5.31 0.82; O -7.01 3.05 0.96; O -4.61 3.74 2.00; O -6.81 6.25 2.16; O -1.86 3.21 2.30; Zr -8.68 5.29 3.00"}, "run_times": ["r²SCAN+rVV10 relaxation of the film's bulk crystal in VASP (12 atoms): 715 s on 32 vCPUs (AMD EPYC).", "r²SCAN+rVV10, PBEsol, LDA, RPBE, TASK band edges of the film's bulk crystal in VASP (12 atoms): 106 s on 32 vCPUs (AMD EPYC).", "HSE06 band edges of the film's bulk crystal in VASP (12 atoms): 2,530 s on 32 vCPUs (AMD EPYC).", "r²SCAN+rVV10 Berry phases and PBEsol optical permittivity of the film's bulk crystal in VASP (12 atoms): 964 s on 32 vCPUs (AMD EPYC).", "r²SCAN+rVV10 relaxation of an electrode's bulk crystal in VASP (2 atoms): 217 s on 16 vCPUs (AMD EPYC).", "r²SCAN+rVV10 relaxation and single points of a molecule in VASP (2 atoms): 313 s on 16 vCPUs (AMD EPYC).", "search for an interface's structure with the learned potential PET-MAD, 2 runs (78 atoms): 400 to 442 s each on 32 vCPUs (AMD EPYC).", "first relaxation of a capacitor with the learned potential PET-MAD, 5 runs (90 to 114 atoms): 13 to 20 s each on 8 vCPUs (AMD EPYC, Intel Xeon).", "r²SCAN+rVV10 relaxation of a capacitor in VASP, with steps from PET-MAD, 9 runs (90 to 114 atoms): 1,724 to 3,109 s each on 32 vCPUs (AMD EPYC).", "search for a defect's site with the learned potential PET-MAD, 2 runs (114 atoms): 127 to 142 s each on 32 vCPUs (AMD EPYC).", "r²SCAN+rVV10 single point of a capacitor in VASP, with Bader charges by critic2, 2 runs (113 to 114 atoms): 679 to 802 s each on 32 vCPUs (AMD EPYC, Intel Xeon).", "PBEsol, LDA, RPBE single points of a capacitor in VASP, 2 runs (113 to 114 atoms): 767 to 1,164 s each on 32 vCPUs (AMD EPYC, Intel Xeon).", "PBEsol single point of a capacitor in VASP, 2 runs (113 to 114 atoms): 878 to 1,362 s each on 32 vCPUs (AMD EPYC).", "r²SCAN+rVV10 single point of a capacitor with spin in VASP, 2 runs (113 to 114 atoms): 1,905 to 2,524 s each on 32 vCPUs (AMD EPYC, Intel Xeon).", "TASK single point of a capacitor in VASP (114 atoms): 1,017 s on 32 vCPUs (AMD EPYC).", "r²SCAN+rVV10 band edges and Berry phase of a crystal that repeats the film's middle in VASP (12 atoms): 120 s on 32 vCPUs (AMD EPYC)."]}